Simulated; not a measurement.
{"property": "local vibrational modes of a defect", "host": "SiGe, ordered as zinc blende (the real alloy is random)", "formula": "SiGe", "defect": "a vacancy of Si paired with an interstitial H", "symbol": "v_Si–H_i", "charge": "-2", "method": "Plane-wave PAW DFT in VASP 6.6.1, in the meta-GGA r²SCAN, was to relax the defect in a supercell, of 64 sites with a 2×2×2 k-mesh, and find its modes by finite displacements. The form and spin that it starts from were the lowest at this charge in HSE06, in a search of many sites, shapes and spins in our DFT code, on an earlier build, in which this charge is stable for some Fermi levels. That leaves out states whose carrier spreads into the host's bands. Such a search misses a lower form in about 4% of cases.", "no_result_in_r²SCAN_in_that_cell": "Its highest filled level and its lowest empty one nearly coincide. So it has no wavenumbers here, which doesn't show that the real defect lacks local modes.", "run_times": ["r²SCAN relaxation, force constants and local modes, in VASP, with no result: 2,247 s on 32 vCPUs (AMD EPYC)."]}